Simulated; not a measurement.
{"formula": "Ga2Al2Sb2O9", "space_group": "Pbam", "property": "orbital make-up of the electronic states", "method": {"name": "r²SCAN, with Löwdin's projections of the states", "program": "our DFT code", "known_error": "In our tests on 61 crystals, our DFT code and VASP agreed within 0.05 eV on a centre and 1 point on a share nine times in ten, but another choice of orbitals often changes a share by 10 to 60% of itself, and typically moves a centre by 0.1 eV, or by 0.3 for an early metal's d and 0.7 for a metal's p."}, "notes": ["Our DFT code projects the states on free atoms' orbitals, made orthogonal by Löwdin's method, and our own script averages over energy, so counts and shares are approximate.", "A shell's centre is the mean energy of the middle 80% of its filled states, over all its element's atoms, and its marks are the means around their 10% and 90% points. Its count includes its share of the bonds, so a formally empty shell has one too.", "What a shell has below the lowest energy that is counted, as in the 2s bands of N, O and F, is left out, so its count can be short.", "Energies are from the valence-band top, and states are counted down to −12 eV, or −17 for Ga 4s and Sb 5s. A shell may have gaps between its marks, so its centre is a mean and needn't be a level. Weight in a distant band can pull a mark far out, and the centre too.", "The shares of the highest filled and the lowest empty state are means over any states that are degenerate with them. Those within 0.3 eV can differ, since a flatter band nearby can outweigh that state.", "The rest of the states lies in shells that aren't named, such as most elements' outer s, or in no orbital, as between the atoms.", "These states are calculated without spin–orbit coupling, which would split Sb 5p.", "The remaining notes are on the crystal's structure and ground state.", "The gap in r²SCAN is typically 20 to 30% too narrow, by our tests."], "values": {"filled_shells": {"Ga 4s": {"electrons_per_atom": 0.5, "centre_eV": -6.29, "lower_mark_eV": -8.0, "upper_mark_eV": -4.1}, "Ga 4p": {"electrons_per_atom": 0.8, "centre_eV": -3.94, "lower_mark_eV": -6.1, "upper_mark_eV": -1.9}, "Al 3p": {"electrons_per_atom": 0.7, "centre_eV": -4.28, "lower_mark_eV": -6.1, "upper_mark_eV": -2.4}, "Sb 5s": {"electrons_per_atom": 1.5, "centre_eV": -5.92, "lower_mark_eV": -8.9, "upper_mark_eV": -0.3}, "Sb 5p": {"electrons_per_atom": 1.5, "centre_eV": -3.5, "lower_mark_eV": -5.8, "upper_mark_eV": -0.5}, "O 2p": {"electrons_per_atom": 5.1, "centre_eV": -3.11, "lower_mark_eV": -6.3, "upper_mark_eV": -1.0}}, "shares_within_0.3_eV_of_the_valence_band_top_percent": {"O 2p": 61, "Sb 5s": 22, "Sb 5p": 14, "the rest": 2}, "shares_within_0.3_eV_of_the_conduction_band_bottom_percent": {"Sb 5p": 53, "O 2p": 15, "Ga 4s": 8, "Ga 4p": 5, "Al 3p": 3, "the rest": 17}, "shares_of_the_highest_filled_state_percent": {"O 2p": 58, "Sb 5s": 24, "Sb 5p": 16, "the rest": 2}, "shares_of_the_lowest_empty_state_percent": {"Sb 5p": 54, "O 2p": 13, "Ga 4s": 8, "Ga 4p": 5, "Al 3p": 3, "the rest": 17}}, "structure": {"cell": {"a": 7.917, "b": 8.019, "c": 5.738}, "sites": [["Ga", "4g", 0.155, 0.3372, 0], ["Al", "4e", 0, 0, 0.2419], ["Sb", "4h", 0.1801, 0.6673, 0.5], ["O", "2c", 0, 0.5, 0], ["O", "4g", 0.1234, 0.904, 0], ["O", "4h", 0.1365, 0.919, 0.5], ["O", "8i", 0.1399, 0.1956, 0.2581]], "relaxed_in": "r²SCAN", "starting_structure": "a guess, made by putting other elements into another crystal's structure, and relaxing or resizing it with learned potentials"}, "ground_state": {"method": "r²SCAN", "program": "our DFT code", "energy_above_hull_meV_per_atom": 0, "magnetic_order": "none"}, "run_times": {"this_property": ["Our DFT code, r²SCAN single point with density of states (30 atoms, 60 k-points, 490-point k-mesh for the density of states): 48 s on 16 vCPUs (AMD EPYC)."]}}